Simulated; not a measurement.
{"series": "The wires of OsSi (CsCl type) along [111]", "what_changes": "the diameter, and with it the cross-section's shape and any surplus element", "about": "These values are gathered from the members' own records, and the series may have further members that aren't given here. A pair of members is compared in the methods that have both. The methods disagree on it if two put it in opposite orders, each by more than any stated margin, and it's otherwise too close to tell if one is within that margin. Signs are counted likewise. A percentage is null where the mean size is within the margin. Agreement between methods doesn't show that they're right.", "quantities": [{"quantity": "the ballistic conductance per area along [111], in 1/(fΩ m²)", "methods_and_checks": [{"for": ["0.44 nm, of Os3Si3", "0.56 nm, of Os5Si5"], "about": "Plane-wave DFT in VASP, for perfect, free-standing cuts through the crystal, relaxed in r²SCAN in their shortest repeat, and scaled to each other method's lattice. Sizes are nominal. The ballistic conductance counts the open channels at 300 K, and isn't a resistivity. It hasn't been checked against measurements."}, {"for": ["0.87 nm, of Os12Si12", "0.94 nm, of Os14Si14"], "about": "Plane-wave DFT in VASP, for perfect, free-standing cuts through the crystal, relaxed in r²SCAN in their shortest repeat, and scaled to each other method's lattice. PBEsol+SOC has spin–orbit coupling. Sizes are nominal. The ballistic conductance counts the open channels at 300 K, and isn't a resistivity. It hasn't been checked against measurements."}], "members": [{"member": "0.44 nm, of Os3Si3", "note": "It has moments in r²SCAN, unlike the bulk in these runs. r²SCAN tends to overestimate a metal's moments, so they may be too large or spurious.", "r²SCAN": 1.55, "PBEsol": 1.66, "RPBE": 1.6}, {"member": "0.56 nm, of Os5Si5", "note": "An atom moved by 0.9 Å from the ideal cut, so this has partly rebuilt itself, and may no longer have the named faces or the crystal's packing. It has moments in r²SCAN, unlike the bulk in these runs. r²SCAN tends to overestimate a metal's moments, so they may be too large or spurious. Its moments gain only 20 meV, on few k-points, and weren't checked on denser ones, which removed some such gains in other wires.", "r²SCAN": 0.493, "PBEsol": 0.806, "RPBE": 0.634}, {"member": "0.87 nm, of Os12Si12", "note": "In r²SCAN two starts ended in different states of the spins. ", "r²SCAN": 0.944, "PBEsol": 0.95, "RPBE": 0.937, "PBEsol+SOC": 0.766}, {"member": "0.94 nm, of Os14Si14", "r²SCAN": 0.723, "PBEsol": 0.751, "RPBE": 0.749, "PBEsol+SOC": 0.651}], "agreement": {"margin": 0.01, "all methods": {"on_each_member's_sign": {"agree": 4, "disagree": 0}, "on_each_pair's_order": {"agree": 5, "disagree": 1}}, "PBEsol against r²SCAN": {"on_each_member's_sign": {"agree": 4, "disagree": 0}, "on_each_pair's_order": {"agree": 5, "disagree": 1}, "mean_difference": 0.114, "mean_absolute_difference_as_percent_of_the_mean_size": 12.3, "mean_absolute_difference_in_changes_between_members_as_percent_of_their_mean_size": 29.6}, "RPBE against r²SCAN": {"on_each_member's_sign": {"agree": 4, "disagree": 0}, "on_each_pair's_order": {"agree": 6, "disagree": 0}, "mean_difference": 0.0525, "mean_absolute_difference_as_percent_of_the_mean_size": 6.0, "mean_absolute_difference_in_changes_between_members_as_percent_of_their_mean_size": 13.8}, "PBEsol+SOC against r²SCAN": {"on_each_member's_sign": {"agree": 2, "disagree": 0}, "on_each_pair's_order": {"agree": 1, "disagree": 0}, "mean_difference": -0.125, "mean_absolute_difference_as_percent_of_the_mean_size": 15.0, "mean_absolute_difference_in_changes_between_members_as_percent_of_their_mean_size": 48.0}}}, {"quantity": "the excess energy over the bulk and any surplus element, for the nominal surface, in J/m²", "methods_and_checks": [{"for": ["0.44 nm, of Os3Si3", "0.56 nm, of Os5Si5"], "about": "Plane-wave DFT in VASP, for perfect, free-standing cuts through the crystal, relaxed in r²SCAN in their shortest repeat, and scaled to each other method's lattice. Sizes are nominal. The ballistic conductance counts the open channels at 300 K, and isn't a resistivity. It hasn't been checked against measurements."}, {"for": ["0.87 nm, of Os12Si12", "0.94 nm, of Os14Si14"], "about": "Plane-wave DFT in VASP, for perfect, free-standing cuts through the crystal, relaxed in r²SCAN in their shortest repeat, and scaled to each other method's lattice. PBEsol+SOC has spin–orbit coupling. Sizes are nominal. The ballistic conductance counts the open channels at 300 K, and isn't a resistivity. It hasn't been checked against measurements."}], "members": [{"member": "0.44 nm, of Os3Si3", "note": "It has moments in r²SCAN, unlike the bulk in these runs. r²SCAN tends to overestimate a metal's moments, so they may be too large or spurious.", "r²SCAN": 2.62, "PBEsol": 2.85, "RPBE": 2.22}, {"member": "0.56 nm, of Os5Si5", "note": "An atom moved by 0.9 Å from the ideal cut, so this has partly rebuilt itself, and may no longer have the named faces or the crystal's packing. It has moments in r²SCAN, unlike the bulk in these runs. r²SCAN tends to overestimate a metal's moments, so they may be too large or spurious. Its moments gain only 20 meV, on few k-points, and weren't checked on denser ones, which removed some such gains in other wires.", "r²SCAN": 2.63, "PBEsol": 2.85, "RPBE": 2.24}, {"member": "0.87 nm, of Os12Si12", "note": "In r²SCAN two starts ended in different states of the spins. ", "r²SCAN": 2.39, "PBEsol": 2.58, "RPBE": 2.02}, {"member": "0.94 nm, of Os14Si14", "r²SCAN": 2.37, "PBEsol": 2.55, "RPBE": 2.0}], "agreement": {"margin": 0.03, "all methods": {"on_each_member's_sign": {"agree": 4, "disagree": 0}, "on_each_pair's_order": {"agree": 4, "disagree": 0, "too_close_to_tell": 2}}, "PBEsol against r²SCAN": {"on_each_member's_sign": {"agree": 4, "disagree": 0}, "on_each_pair's_order": {"agree": 4, "disagree": 0, "too_close_to_tell": 2}, "mean_difference": 0.205, "mean_absolute_difference_as_percent_of_the_mean_size": 8.2, "mean_absolute_difference_in_changes_between_members_as_percent_of_their_mean_size": 17.8}, "RPBE against r²SCAN": {"on_each_member's_sign": {"agree": 4, "disagree": 0}, "on_each_pair's_order": {"agree": 4, "disagree": 0, "too_close_to_tell": 2}, "mean_difference": -0.382, "mean_absolute_difference_as_percent_of_the_mean_size": 15.3, "mean_absolute_difference_in_changes_between_members_as_percent_of_their_mean_size": 10.9}}}]}